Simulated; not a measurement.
{"formula": "Rb2B2S5", "space_group": "Pnma", "property": "Bader charges", "method": {"name": "r²SCAN+rVV10, with Bader's analysis of the density", "program": "our DFT code", "known_error": "In our tests on over 100 crystals, our DFT code's and VASP's mean charges of an element differed by 0.01 e in the median, and by about 0.3 e at most, in perchlorates, where our DFT code's match a calculation with all the electrons."}, "notes": ["Sites are numbered by element in the order of the structure's list, and are given only where an element's atoms differ by 0.05 e or more.", "A Bader charge is not an oxidation state: in a salt it's usually smaller, and in an alloy it also counts how the atoms share the space.", "Our own script averages the atoms' charges, and gives any maximum of the density on a bond between two like atoms of a non-metal or metalloid to those atoms.", "The remaining notes are on the crystal's structure and ground state.", "The gap in r²SCAN+rVV10 is typically 20 to 30% too narrow, by our tests."], "values": {"mean_charges_e": {"Rb": 0.84, "B": 1.77, "S": -1.04}, "charges_of_unlike_sites_e": {"S1": -1.28, "S2": -1.3, "S3": -0.68, "S4": -0.65, "S5": -1.31}, "mean_basin_volumes_Å3": {"Rb": 28.7, "B": 4.7, "S": 34.6}}, "structure": {"cell": {"a": 13.14, "b": 8.532, "c": 8.579}, "sites": [["Rb", "8d", 0.1698, 0.0079, 0.0638], ["B", "4c", -0.0029, 0.25, 0.3186], ["B", "4c", 0.0995, 0.25, 0.6173], ["S", "4c", 0.1251, 0.25, 0.4061], ["S", "4c", 0.1944, 0.25, 0.7617], ["S", "4c", 0.3917, 0.25, 0.0432], ["S", "4c", 0.4655, 0.25, 0.8268], ["S", "4c", 0.4727, 0.25, 0.3826]], "relaxed_in": "r²SCAN+rVV10", "starting_structure": "a guess, made by putting other elements into another crystal's structure, and relaxing or resizing it with learned potentials"}, "ground_state": {"method": "r²SCAN+rVV10", "program": "our DFT code", "energy_above_hull_meV_per_atom": 14, "magnetic_order": "none"}, "notes_on_the_results": {"notes": ["The remaining notes are on the crystal's structure and ground state.", "An estimate puts this formula's other structure higher. It rests on a stored DFT result in our DFT code's r²SCAN, shifted by a fit to the scale of our DFT code's r²SCAN+rVV10. Only the shift depends on a structure that a learned potential relaxed."]}, "run_times": {"this_property": ["Our DFT code, r²SCAN+rVV10 single point with Bader charges (36 atoms, 36 k-points): 50 s on 16 vCPUs (Intel Xeon)."]}}